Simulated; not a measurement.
{"material": "amorphous Al₄₃Y₂₇Si₁₆Ta₁₄ oxide", "family": "silicate, aluminate and oxynitride glasses", "design": {"Al": 43, "Mg": 0, "Sr": 0, "La": 0, "Y": 27, "Sc": 0, "Ta": 14, "Ti": 0, "nitrogen": 0}, "nominal_atomic_percent": {"Al": 15.81, "Y": 9.93, "Si": 5.88, "Ta": 5.15, "O": 63.23}, "method": "One small cell of this glass, which a learned potential quenched from the melt. r²SCAN in the DFT code relaxed the atoms without spin, in a cell whose volume the potential had set, and HSE06 was run on the result. A gap lies between a cell's highest filled and lowest empty levels at Γ, so tail and defect states count. The formation energy is from the elements' crystals and O₂ and N₂ molecules, with no correction. The quench is many orders of magnitude faster than any real melt's, and the glass has no hydrogen or pores, so a deposited film may be denser or lighter. This composition may crystallise or unmix when it is really melted.", "check_against_measurements": "None of these values has been checked against measurements.", "atoms_in_the_cell": {"Al": 12, "O": 50, "Si": 5, "Ta": 4, "Y": 8}, "shows_crystalline_order": false, "formation_energy_ev_per_atom": -3.244, "r2scan_gap_ev": 4.167, "hse06_gap_ev": 5.346, "relaxation": {"converged": true, "steps": 8, "energy_change_ev": -0.145, "largest_force_left_ev_per_angstrom": 0.075}, "structure_from_the_learned_potential": {"cubic_cell_side_angstrom": 10.104, "positions_angstrom": {"Al": [[6.172, 9.608, 5.448], [1.487, 4.605, 9.182], [8.061, 9.221, 2.887], [4.107, 5.237, 4.273], [5.368, 6.668, 6.767], [2.864, 5.556, 1.437], [9.39, 6.442, 7.938], [5.24, 2.487, 4.076], [2.422, 8.643, 1.05], [7.97, 7.586, 5.294], [8.274, 0.172, 8.045], [9.672, 5.087, 5.392]], "O": [[9.992, 9.792, 7.671], [7.886, 9.807, 6.182], [4.84, 1.378, 9.09], [5.589, 5.83, 3.404], [9.569, 3.467, 4.66], [1.607, 2.555, 3.024], [7.912, 5.866, 4.788], [2.118, 9.181, 6.468], [1.33, 4.954, 5.902], [7.557, 8.415, 1.382], [1.417, 7.742, 4.806], [6.625, 1.515, 0.859], [6.517, 8.881, 3.759], [2.788, 5.896, 3.233], [2.585, 9.276, 9.473], [7.022, 9.134, 8.875], [8.921, 4.951, 7.122], [6.412, 7.826, 6.071], [8.517, 0.75, 2.474], [4.253, 4.533, 0.972], [6.022, 5.429, 7.787], [3.068, 0.771, 4.436], [9.37, 7.444, 6.466], [8.942, 0.613, 9.799], [8.867, 2.872, 0.806], [3.795, 9.41, 2.015], [0.905, 6.149, 8.488], [3.542, 7.04, 0.788], [3.201, 4.886, 8.667], [4.637, 2.041, 2.465], [3.927, 3.55, 4.631], [1.432, 0.151, 1.458], [3.012, 2.026, 0.611], [0.176, 0.866, 5.172], [6.075, 1.205, 4.896], [2.597, 1.542, 6.898], [0.612, 3.139, 8.796], [1.39, 4.835, 0.858], [1.332, 7.641, 2.069], [8.004, 1.883, 7.512], [6.053, 3.872, 9.637], [0.189, 5.777, 3.683], [8.492, 6.937, 9.322], [4.613, 9.767, 6.427], [5.976, 7.076, 0.069], [4.284, 7.236, 8.068], [7.952, 4.984, 2.294], [4.102, 6.199, 5.682], [9.051, 8.555, 4.197], [6.672, 3.569, 4.173]], "Si": [[7.391, 7.912, 9.926], [8.241, 1.377, 0.978], [1.342, 6.868, 3.464], [3.141, 0.294, 6.015], [7.066, 5.051, 3.598]], "Ta": [[4.888, 5.516, 9.338], [4.991, 2.483, 0.449], [0.203, 9.231, 5.821], [2.741, 1.168, 2.381]], "Y": [[4.598, 9.383, 8.689], [1.718, 2.839, 5.274], [9.954, 3.997, 2.337], [8.182, 1.891, 5.281], [2.307, 6.721, 6.855], [1.219, 0.974, 9.252], [8.303, 3.556, 8.74], [5.314, 7.832, 2.168]]}}, "structure_relaxed_by_dft": {"cubic_cell_side_angstrom": 10.104, "positions_angstrom": {"Al": [[6.177, 9.601, 5.454], [1.474, 4.613, 9.173], [8.075, 9.216, 2.886], [4.096, 5.24, 4.27], [5.364, 6.666, 6.779], [2.847, 5.521, 1.44], [9.378, 6.442, 7.937], [5.231, 2.468, 4.067], [2.435, 8.623, 1.028], [7.982, 7.56, 5.287], [8.293, 0.184, 8.054], [9.692, 5.083, 5.406]], "O": [[9.999, 9.793, 7.66], [7.888, 9.832, 6.189], [4.804, 1.414, 9.116], [5.584, 5.806, 3.398], [9.594, 3.464, 4.667], [1.609, 2.56, 3.021], [7.891, 5.842, 4.806], [2.088, 9.185, 6.488], [1.349, 4.96, 5.918], [7.565, 8.418, 1.377], [1.457, 7.77, 4.785], [6.675, 1.569, 0.818], [6.534, 8.873, 3.767], [2.78, 5.89, 3.225], [2.605, 9.288, 9.468], [7.034, 9.147, 8.872], [8.922, 4.936, 7.137], [6.424, 7.821, 6.078], [8.525, 0.739, 2.459], [4.237, 4.503, 0.964], [5.995, 5.438, 7.828], [3.054, 0.778, 4.465], [9.379, 7.424, 6.455], [8.963, 0.621, 9.79], [8.92, 2.87, 0.827], [3.81, 9.368, 1.98], [0.896, 6.164, 8.487], [3.54, 6.97, 0.726], [3.189, 4.895, 8.65], [4.649, 2.013, 2.448], [3.926, 3.549, 4.609], [1.436, 0.128, 1.474], [2.98, 2.023, 0.632], [0.167, 0.838, 5.146], [6.072, 1.191, 4.895], [2.563, 1.522, 6.937], [0.594, 3.155, 8.782], [1.379, 4.811, 0.853], [1.341, 7.614, 2.037], [8.018, 1.904, 7.526], [6.048, 3.907, 9.666], [0.175, 5.799, 3.7], [8.466, 6.929, 9.313], [4.595, 9.765, 6.437], [5.952, 7.13, 0.067], [4.273, 7.258, 8.055], [7.946, 4.99, 2.299], [4.108, 6.206, 5.677], [9.062, 8.54, 4.197], [6.681, 3.542, 4.169]], "Si": [[7.384, 7.92, 9.923], [8.284, 1.389, 0.976], [1.337, 6.877, 3.452], [3.12, 0.295, 6.031], [7.063, 5.033, 3.598]], "Ta": [[4.83, 5.557, 9.356], [5.017, 2.507, 0.465], [0.197, 9.24, 5.806], [2.718, 1.179, 2.348]], "Y": [[4.613, 9.391, 8.705], [1.738, 2.838, 5.272], [9.95, 4.007, 2.364], [8.149, 1.914, 5.307], [2.306, 6.726, 6.855], [1.256, 1.002, 9.218], [8.311, 3.561, 8.769], [5.323, 7.812, 2.176]]}}, "run_times": ["a learned potential's quench at 7 K/ps in LAMMPS, 4 melts to a run, 4 runs (397 to 402 atoms): 2,937 to 3,969 s each on 4 vCPUs (AMD EPYC, Intel Xeon).", "a learned potential's quench of 6 small cells in LAMMPS (79 atoms): 187 s on 4 vCPUs (AMD EPYC).", "r²SCAN relaxation, 6 runs (79 to 81 atoms): 34 to 98 s each on 16 vCPUs (Intel Xeon).", "r²SCAN single point, 6 runs (79 to 81 atoms): 11 to 17 s each on 16 vCPUs (Intel Xeon).", "HSE06 single point, 6 runs (79 to 81 atoms): 19 to 41 s each on 16 vCPUs (Intel Xeon)."]}